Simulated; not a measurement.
{"material": "P6₃/mmc Tc(0001) on Pmn2₁ AgCu₂PS₄(010)", "family": "metals on semiconductors and insulators", "design": {"substrate": "AgCu2PS4", "film": "Tc", "fit": 1}, "method": "One abrupt interface between two stoichiometric slabs in vacuum, at 0 K, with the film strained to the substrate. Indices are on the axes of each space group's standard setting. Each crystal was relaxed beforehand in r²SCAN+rVV10 in VASP. The learned potential PET-MAD ranked its faces and endings, and with D3 chose the arrangement, and but for magnetic metals and some other magnets set the film's thinning and inner displacements and each slab's far face, which DFT holds as they are. r²SCAN+rVV10 in our DFT code (PAW, 480 eV, dipole correction) relaxed up to 6 Å on each side of the interface, and the same atoms of each slab alone, for up to three pairs of endings. The values are those of the pair with the highest work of separation less the cost of its two cuts, which is the potential's less what the bare slabs gain in DFT. Band edges are those of the unstrained bulk crystals in HSE06, plus any spin–orbit shift from r²SCAN in VASP, lined up by the atoms' potentials in each slab's middle, and followed to the interface along any field there.", "check_against_measurements": {"summary": "The barriers were compared with published measurements on 249 pairs, whatever face was measured and with a pair's two barriers related by its measured gap, and were 0.45 eV off for electrons and 0.53 for holes (root mean square), with the largest misses on wide gaps. Their differences between two substrates under one metal beat predicting none, though for electrons only narrowly without the gaps of over 5 eV, but those between two metals on one substrate didn't: they were 0.44 eV off against 0.38, though 70% of those measured at 0.2 eV or more had the right sign. The works were compared with those of 62 pairs, mostly from liquid drops on ceramics or glass and then raised by 28% (the median by which the solid metals' calculated surface energies exceed their liquids' measured surface tensions), and were 0.76 J/m² too high on average, most of all on nitrides, SiC and diamond, and their differences were worse than predicting none (1.04 against 0.54 J/m²). The dipole is unchecked. Where two metals' barriers were calculated to differ by 0.65 eV or more, the measured difference was typically a third of that, so a ranking of metals is the calculation's, and may not hold in real contacts. The 25 electron barriers that were calculated at 0.6 eV or less, with 1.5 eV or more for holes, were 0.5 eV too low on average. About a fifth of the library was added after this comparison: most of its magnets, ordered alloys and semimetals, every crystal of over 24 atoms, and those with Pr, Nd or a noble gas. Eleven electron barriers with those metals, seven of them Cr's, were then 0.77 eV off, or 0.43 without Cr on BN, which was 2.2 eV too low. Three more were stopped unfinished.", "properties": {"electron barrier": {"bar": "missed, with an error in a change of substrate of 0.63 eV, against a bar of 0.40 and 1.31 for predicting no change", "least_change_taken_as_resolved": "0.65 eV"}, "hole barrier": {"bar": "missed, with an error in a change of substrate of 0.80 eV, against a bar of 0.40 and 1.71 for predicting no change", "least_change_taken_as_resolved": "0.8 eV"}}, "failed": {"a barrier's change between two metals on one substrate": "an error of 0.44 eV, against a bar of 0.40 and 0.38 for predicting no change", "work of separation": "an error in a change of 1.04 J/m², against a bar of 0.45 and 0.54 for predicting no change"}}, "known_limit": "Against measurements of liquid metals on crystals with a gap, this method's works of separation did worse than predicting no change. They are those of ideal, clean faces, and can be many times the measured ones, above all on diamond, SiC and nitrides.", "warnings": ["Nothing tests how far the two crystals would react in time, or whether this interface could be grown. Other faces, endings or oxygen contents can give very different values."], "caution": "Some of these results are doubtful; see the notes after them.", "substrate": {"formula": "AgCu2PS4", "space_group": "Pmn2_1", "lattice_lengths_A": [7.581, 6.244, 6.148], "face": "(010)", "cells_in_the_ending": 1, "outer_planes_before_relaxing": "Cu₂S₂, PS at 0.8 Å, AgS at 1.2 Å, AgS at 3.0 Å", "on_the_relaxed_bare_face": "each element's outermost atom lies at a depth of 0.0 Å for S, 0.8 Å for Cu, 0.9 Å for P and 1.2 Å for Ag", "hse06_gap_eV": 2.49, "r2scan_rvv10_gap_without_spin_orbit_coupling_eV": 1.58, "spin_orbit_coupling_included": true, "bare_ionisation_energy_eV": 5.96, "bare_electron_affinity_eV": 3.46}, "film": {"formula": "Tc", "space_group": "P6_3/mmc", "lattice_lengths_A": [2.733, 2.733, 4.377], "face": "(0001)", "cells_in_the_ending": 1, "outer_planes_before_relaxing": "Tc, Tc at 2.2 Å", "note": "The lattice lengths are the unstrained crystal's, and the bare levels the strained film's.", "bare_work_function_eV": 4.69}, "fit": "14 cells of Tc(0001) on 2 of AgCu₂PS₄(010), with [5-720] along [101], in 93.2 Å² and 180 atoms; the film is strained by +4.2% and −1.3% in the plane and −0.8% along its normal", "values": {"electron_barrier_eV": 1.45, "hole_barrier_eV": 1.04, "work_of_separation_J_per_m2": 2.27, "shortest_distance_across_A": 2.28, "interface_dipole_eV": -0.23}, "standard_errors": {}, "definitions": {"electron_barrier_eV": "The substrate's conduction edge less the Fermi level.", "hole_barrier_eV": "The Fermi level less the substrate's valence edge.", "work_of_separation_J_per_m2": "The energy to part the interface into two relaxed slabs, with the film still strained.", "shortest_distance_across_A": "The shortest distance between an atom of the substrate and one of the film.", "interface_dipole_eV": "How far joining raises the film's levels against the substrate's, from where a common vacuum level puts them."}, "search": ["the learned potential PET-MAD, with D3's dispersion, relaxed 32 placings, and has a work of separation of 2.59 J/m² for this one", "AgCu₂PS₄ ends, before relaxing and in one cell of its face, in Cu₂S₂, PS at 0.8 Å, AgS at 1.2 Å, AgS at 3.0 Å", "Tc ends, before relaxing and in one cell of its face, in Tc, Tc at 2.2 Å"], "other_endings": [], "bonding": "shortest distance across 2.28 Å (Tc–S, the film's atom first); contacts within 1.17 times their covalent radii and 0.7 Å of both atoms' shortest: Tc–S 16.1 per nm² at 2.28–2.45 Å, Tc–Cu 11.8 per nm² at 2.55–3.16 Å, Tc–Ag 5.4 per nm² at 2.86–3.26 Å", "structure": {"cell_A": [[6.148, 7.581, 0.0], [-6.148, 7.581, 0.0], [0.0, 0.0, 43.2]], "symbols": "S S Cu Cu S P Ag S S Ag P S Cu Cu S S S S Cu Cu S P Ag S S Ag P S Cu Cu S S S S Cu Cu S P Ag S S Ag P S Cu Cu S S S S Cu Cu S P Ag S S Ag P S Cu Cu S S S S Cu Cu S P Ag S S Ag P S Cu Cu S S S S Cu Cu S P Ag S S Ag P S Cu Cu S S Tc Tc Tc Tc Tc Tc Tc Tc Tc Tc Tc Tc Tc Tc Tc Tc Tc Tc Tc Tc Tc Tc Tc Tc Tc Tc Tc Tc Tc Tc Tc Tc Tc Tc Tc Tc Tc Tc Tc Tc Tc Tc Tc Tc Tc Tc Tc Tc Tc Tc Tc Tc Tc Tc Tc Tc Tc Tc Tc Tc Tc Tc Tc Tc Tc Tc Tc Tc Tc Tc Tc Tc Tc Tc Tc Tc Tc Tc Tc Tc Tc Tc Tc Tc", "substrate_atoms": 96, "positions_from_the_learned_potential_A": [[-0.81, 9.71, 6.78], [-0.81, 13.06, 6.8], [-2.88, 9.57, 7.58], [3.26, 5.6, 7.59], [2.01, 3.8, 7.29], [-0.05, 11.38, 7.69], [6.08, 7.6, 8.02], [-3.68, 7.59, 8.21], [-0.53, 11.37, 9.75], [3.07, 3.79, 9.76], [-3.1, 7.58, 10.2], [-1.04, 7.58, 10.4], [0.01, 1.93, 10.92], [0.01, 5.64, 10.93], [-3.87, 9.28, 11.1], [2.28, 5.89, 11.1], [-0.79, 9.7, 13.09], [-0.79, 13.05, 13.09], [-3.04, 9.46, 13.23], [3.1, 5.71, 13.23], [2.03, 3.79, 13.83], [-0.02, 11.37, 14.04], [-6.14, 7.58, 14.28], [-3.64, 7.58, 14.38], [-0.56, 11.37, 16.04], [-3.06, 11.37, 16.14], [-3.1, 7.58, 16.38], [-1.04, 7.58, 16.59], [0.03, 1.92, 17.18], [0.03, 5.67, 17.18], [-3.86, 9.26, 17.33], [2.29, 5.91, 17.33], [-0.79, 9.75, 19.25], [-0.7, 13.12, 19.43], [-3.08, 9.44, 19.51], [3.14, 5.61, 19.45], [2.05, 3.82, 20.33], [-0.03, 11.37, 20.29], [6.0, 7.73, 21.24], [-3.86, 7.38, 20.58], [-0.88, 11.24, 22.2], [3.96, 5.6, 23.27], [-2.7, 8.62, 21.72], [-0.95, 7.64, 22.35], [-1.31, 1.94, 23.31], [-0.85, 5.64, 23.55], [-3.69, 9.11, 23.99], [1.79, 4.47, 24.05], [-0.81, 2.13, 6.78], [-0.81, 5.48, 6.8], [3.26, 9.57, 7.58], [-2.89, 5.6, 7.59], [2.01, 11.38, 7.29], [-0.05, 3.8, 7.69], [-0.06, 7.6, 8.02], [2.46, 7.59, 8.21], [-0.53, 3.79, 9.75], [-3.07, 3.79, 9.76], [3.05, 7.58, 10.2], [5.11, 7.58, 10.4], [0.01, 9.52, 10.92], [0.01, 13.23, 10.93], [2.28, 9.28, 11.1], [-3.87, 5.89, 11.1], [-0.79, 2.12, 13.09], [-0.79, 5.47, 13.09], [3.1, 9.46, 13.23], [-3.04, 5.71, 13.23], [2.03, 11.37, 13.83], [-0.02, 3.79, 14.04], [0.01, 7.58, 14.28], [2.51, 7.58, 14.38], [-0.56, 3.79, 16.04], [-3.06, 3.79, 16.14], [3.05, 7.58, 16.38], [5.11, 7.58, 16.59], [0.03, 9.5, 17.18], [0.03, 13.25, 17.18], [2.29, 9.26, 17.33], [-3.86, 5.91, 17.33], [-0.71, 2.07, 19.39], [-0.82, 5.43, 19.29], [3.17, 9.68, 19.37], [-3.07, 5.52, 19.48], [2.07, 11.32, 20.49], [-0.0, 3.8, 20.28], [0.3, 7.53, 20.17], [2.72, 7.68, 20.39], [-0.84, 3.83, 22.2], [2.64, 11.01, 23.08], [3.6, 7.81, 22.26], [-0.05, 14.96, 23.99], [-0.36, 9.48, 23.59], [0.4, 12.16, 23.73], [1.93, 8.23, 23.91], [-3.32, 6.02, 23.99], [-1.25, 7.97, 36.42], [-2.31, 9.15, 34.35], [-1.26, 7.94, 32.16], [-2.33, 9.15, 30.03], [-1.25, 7.96, 27.86], [-2.19, 9.22, 25.73], [-0.82, 5.26, 36.42], [-1.87, 6.44, 34.35], [-0.82, 5.24, 32.16], [-1.87, 6.45, 30.03], [-0.84, 5.22, 27.89], [-1.85, 6.43, 25.81], [1.82, 4.18, 36.42], [0.77, 5.36, 34.35], [1.81, 4.15, 32.16], [0.78, 5.37, 30.02], [1.8, 4.14, 27.8], [0.66, 5.47, 25.78], [-3.89, 9.05, 36.42], [1.21, 2.65, 34.35], [-3.9, 9.03, 32.16], [1.21, 2.65, 30.02], [-3.92, 9.03, 27.74], [1.19, 2.72, 25.57], [-3.45, 6.34, 36.42], [-4.5, 7.53, 34.35], [-3.46, 6.32, 32.16], [-4.5, 7.54, 30.02], [-3.49, 6.34, 27.84], [-4.43, 7.53, 25.51], [3.14, 11.21, 36.42], [2.08, 12.4, 34.35], [3.13, 11.19, 32.16], [2.1, 12.41, 30.03], [3.16, 11.2, 27.86], [2.07, 12.3, 25.74], [-0.38, 2.55, 36.42], [-1.43, 3.74, 34.35], [-0.38, 2.53, 32.16], [-1.42, 3.73, 30.05], [-0.36, 2.54, 27.79], [-1.43, 3.72, 25.77], [0.06, 15.01, 36.42], [5.16, 8.61, 34.35], [0.05, 14.98, 32.16], [5.15, 8.62, 30.0], [0.1, 15.0, 27.82], [5.18, 8.65, 25.74], [0.5, 12.3, 36.42], [-0.55, 13.48, 34.35], [0.49, 12.28, 32.16], [-0.54, 13.5, 30.04], [0.49, 12.31, 27.89], [-0.58, 13.49, 25.76], [0.94, 9.59, 36.42], [-0.11, 10.78, 34.35], [0.93, 9.57, 32.16], [-0.1, 10.77, 30.02], [0.99, 9.57, 27.77], [-0.16, 10.81, 25.84], [1.38, 6.88, 36.42], [0.33, 8.07, 34.35], [1.37, 6.86, 32.16], [0.34, 8.08, 30.03], [1.39, 6.87, 27.83], [0.3, 8.1, 25.71], [3.58, 8.51, 36.42], [2.52, 9.69, 34.35], [3.57, 8.48, 32.16], [2.53, 9.69, 30.03], [3.56, 8.51, 27.76], [2.57, 9.7, 25.6], [4.02, 5.8, 36.42], [2.96, 6.98, 34.35], [4.01, 5.78, 32.16], [2.96, 7.01, 30.04], [4.02, 5.8, 27.87], [2.91, 7.03, 25.72], [-1.69, 10.67, 36.42], [3.4, 4.28, 34.35], [-1.7, 10.65, 32.16], [3.39, 4.29, 30.04], [-1.73, 10.65, 27.88], [3.45, 4.34, 25.78]], "relaxed_positions_A": [[-0.81, 9.71, 6.78], [-0.81, 13.06, 6.8], [-2.88, 9.57, 7.58], [3.26, 5.6, 7.59], [2.01, 3.8, 7.29], [-0.05, 11.38, 7.69], [6.08, 7.6, 8.02], [-3.68, 7.59, 8.21], [-0.53, 11.37, 9.75], [3.07, 3.79, 9.76], [-3.1, 7.58, 10.2], [-1.04, 7.58, 10.4], [0.01, 1.93, 10.92], [0.01, 5.64, 10.93], [-3.87, 9.28, 11.1], [2.28, 5.89, 11.1], [-0.79, 9.7, 13.09], [-0.79, 13.05, 13.09], [-3.04, 9.46, 13.23], [3.1, 5.71, 13.23], [2.03, 3.79, 13.83], [-0.02, 11.37, 14.04], [-6.14, 7.58, 14.28], [-3.64, 7.58, 14.38], [-0.56, 11.37, 16.04], [-3.06, 11.37, 16.14], [-3.1, 7.58, 16.38], [-1.04, 7.58, 16.59], [0.03, 1.92, 17.18], [0.03, 5.67, 17.18], [-3.86, 9.26, 17.33], [2.29, 5.91, 17.33], [-0.78, 9.73, 19.26], [-0.71, 13.1, 19.41], [-3.08, 9.39, 19.52], [3.13, 5.63, 19.45], [2.04, 3.81, 20.28], [-0.02, 11.36, 20.29], [5.97, 7.66, 21.19], [-3.88, 7.37, 20.56], [-0.86, 11.28, 22.22], [3.98, 5.63, 23.33], [-2.71, 8.6, 21.75], [-0.99, 7.62, 22.39], [-1.08, 1.86, 23.26], [-0.86, 5.58, 23.6], [-3.68, 9.13, 24.12], [1.8, 4.46, 24.12], [-0.81, 2.13, 6.78], [-0.81, 5.48, 6.8], [3.26, 9.57, 7.58], [-2.89, 5.6, 7.59], [2.01, 11.38, 7.29], [-0.05, 3.8, 7.69], [-0.06, 7.6, 8.02], [2.46, 7.59, 8.21], [-0.53, 3.79, 9.75], [-3.07, 3.79, 9.76], [3.05, 7.58, 10.2], [5.11, 7.58, 10.4], [0.01, 9.52, 10.92], [0.01, 13.23, 10.93], [2.28, 9.28, 11.1], [-3.87, 5.89, 11.1], [-0.79, 2.12, 13.09], [-0.79, 5.47, 13.09], [3.1, 9.46, 13.23], [-3.04, 5.71, 13.23], [2.03, 11.37, 13.83], [-0.02, 3.79, 14.04], [0.01, 7.58, 14.28], [2.51, 7.58, 14.38], [-0.56, 3.79, 16.04], [-3.06, 3.79, 16.14], [3.05, 7.58, 16.38], [5.11, 7.58, 16.59], [0.03, 9.5, 17.18], [0.03, 13.25, 17.18], [2.29, 9.26, 17.33], [-3.86, 5.91, 17.33], [-0.73, 2.08, 19.36], [-0.82, 5.45, 19.29], [3.13, 9.65, 19.39], [-3.07, 5.52, 19.47], [2.07, 11.31, 20.5], [-0.02, 3.79, 20.26], [0.28, 7.55, 20.22], [2.71, 7.65, 20.46], [-0.82, 3.8, 22.2], [2.8, 10.97, 23.19], [3.62, 7.83, 22.33], [-0.03, 14.96, 24.06], [-0.41, 9.48, 23.62], [0.47, 12.1, 23.77], [1.88, 8.39, 23.96], [-3.32, 6.03, 24.09], [-1.25, 7.98, 36.45], [-2.3, 9.17, 34.38], [-1.25, 7.96, 32.2], [-2.33, 9.15, 30.1], [-1.24, 7.97, 27.93], [-2.13, 9.21, 25.79], [-0.81, 5.28, 36.45], [-1.86, 6.46, 34.38], [-0.82, 5.25, 32.2], [-1.87, 6.43, 30.1], [-0.83, 5.22, 27.89], [-1.79, 6.47, 25.85], [1.83, 4.19, 36.45], [0.78, 5.38, 34.38], [1.82, 4.17, 32.2], [0.78, 5.37, 30.11], [1.79, 4.15, 27.82], [0.71, 5.51, 25.85], [-3.88, 9.07, 36.45], [1.22, 2.67, 34.38], [-3.89, 9.05, 32.2], [1.22, 2.66, 30.09], [-3.9, 9.04, 27.79], [1.17, 2.72, 25.66], [-3.44, 6.36, 36.45], [-4.49, 7.55, 34.38], [-3.45, 6.34, 32.2], [-4.49, 7.54, 30.09], [-3.43, 6.34, 27.86], [-4.42, 7.53, 25.61], [3.15, 11.23, 36.45], [2.09, 12.42, 34.38], [3.14, 11.21, 32.2], [2.11, 12.4, 30.1], [3.18, 11.2, 27.88], [2.1, 12.3, 25.83], [-0.37, 2.57, 36.45], [-1.42, 3.75, 34.38], [-0.38, 2.55, 32.2], [-1.41, 3.72, 30.12], [-0.37, 2.54, 27.84], [-1.41, 3.73, 25.79], [0.07, 15.02, 36.45], [5.17, 8.63, 34.38], [0.06, 15.0, 32.2], [5.17, 8.6, 30.09], [0.05, 15.01, 27.83], [5.16, 8.68, 25.8], [0.51, 12.32, 36.45], [-0.54, 13.5, 34.38], [0.5, 12.29, 32.2], [-0.53, 13.48, 30.11], [0.49, 12.35, 27.91], [-0.59, 13.51, 25.82], [0.95, 9.61, 36.45], [-0.1, 10.79, 34.38], [0.94, 9.59, 32.2], [-0.12, 10.78, 30.12], [0.95, 9.61, 27.84], [-0.15, 10.83, 25.89], [1.39, 6.9, 36.45], [0.34, 8.09, 34.38], [1.38, 6.88, 32.2], [0.33, 8.07, 30.13], [1.4, 6.89, 27.87], [0.33, 8.15, 25.8], [3.58, 8.53, 36.45], [2.53, 9.71, 34.38], [3.58, 8.5, 32.2], [2.53, 9.68, 30.12], [3.57, 8.5, 27.81], [2.54, 9.71, 25.76], [4.02, 5.82, 36.45], [2.97, 7.0, 34.38], [4.02, 5.8, 32.2], [2.98, 6.99, 30.12], [3.99, 5.82, 27.88], [2.93, 7.08, 25.74], [-1.68, 10.69, 36.45], [3.41, 4.3, 34.38], [-1.69, 10.67, 32.2], [3.4, 4.29, 30.11], [-1.73, 10.69, 27.89], [3.47, 4.37, 25.85]], "largest_force_eV_per_A": 0.023}, "notes_on_the_results": {"warnings": ["The joined cell has rearranged, moving an atom of Ag in AgCu₂PS₄ by 2.3 Å, and another search could end elsewhere.", "The crystals have begun to react or mix, and the values include that. These atoms have lost at least half of their shortest bonds to their own crystal, and are bonded to the other: 2 S of AgCu₂PS₄ (from Cu to Tc) and 2 S of AgCu₂PS₄ (from P to Tc)."]}, "run_times": ["structure search with the learned potential PET-MAD and D3 (180 atoms): 600 s on 16 vCPUs (AMD EPYC).", "r²SCAN+rVV10 potentials and edges of a bulk crystal in our DFT code (16 atoms): 9 s on 16 vCPUs (AMD EPYC).", "HSE06 band edges of a bulk crystal in our DFT code (16 atoms): 15 s on 16 vCPUs (AMD EPYC).", "r²SCAN+rVV10 relaxation of a slab in our DFT code, 3 runs (84 to 180 atoms): 73 to 1,135 s each on 16 vCPUs (AMD EPYC, Intel Xeon).", "r²SCAN+rVV10 single point of a slab in our DFT code (180 atoms): 456 s on 60 vCPUs (Intel Xeon).", "r²SCAN+rVV10 single point of a slab in our DFT code, 2 runs (84 to 96 atoms): 46 to 155 s each on 16 vCPUs (AMD EPYC, Intel Xeon)."]}